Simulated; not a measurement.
{"material": "P4/mbm RbAlF₄(001) on R-3m MgCN₂(01-12)", "family": "junctions of semiconductors and insulators", "design": {"substrate": "MgCN2", "film": "RbAlF4", "fit": 1}, "method": "One abrupt interface between two stoichiometric slabs in vacuum, at 0 K, with the film strained to the substrate. Indices are on the axes of each space group's standard setting. Each crystal was relaxed beforehand in r²SCAN+rVV10 in VASP. The learned potential PET-MAD ranked its faces and endings, and with D3 chose the arrangement, and but for magnetic metals and some other magnets set the film's thinning and inner displacements and each slab's far face, which DFT holds as they are. r²SCAN+rVV10 in our DFT code (PAW, 480 eV, dipole correction) relaxed up to 6 Å on each side of the interface, and the same atoms of each slab alone, for up to three pairs of endings. The values are those of the pair with the highest work of separation less the cost of its two cuts, which is the potential's less what the bare slabs gain in DFT. Band edges are those of the unstrained bulk crystals in HSE06, plus any spin–orbit shift from r²SCAN in VASP, lined up by the atoms' potentials in each slab's middle, and followed to the interface along any field there.", "check_against_measurements": {"summary": "The valence offsets were compared with published measurements on 103 pairs, whatever face was measured, and the conduction offsets on 40, many of them derived from measured gaps. They were 0.91 and 0.93 eV off (root mean square). Half of the valence offsets were within 0.38 eV, but 19 missed by over 1 eV, and the worst by 3.9 eV. Sorted afterwards, those with a face that is said to be made neutral by a partly filled plane, or with a warning of a field, did no better than predicting no change, and those with a gap of over 6 eV were about 1.2 eV off. The work and the dipole are unchecked. About a fifth of the library was added after this comparison: most of its magnets, ordered alloys and semimetals, every crystal of over 24 atoms, and those with Pr, Nd or a noble gas.", "properties": {"valence offset": {"bar": "missed, with a mean error in a change of 0.92 eV, against a bar of 0.35 and 1.76 for predicting no change", "least_change_taken_as_resolved": "0.95 eV"}, "conduction offset": {"bar": "missed, with a mean error in a change of 0.70 eV, against a bar of 0.35 and 1.42 for predicting no change", "least_change_taken_as_resolved": "0.95 eV"}}}, "known_limit": "Our DFT code often warns that a k-mesh, which is shifted off Γ, lacks the crystal's symmetry. For 107 bulk crystals with that warning, the HSE06 gaps were within 0.1 eV of VASP's. Its effect on the slabs is untested.", "warnings": ["Nothing tests how far the two crystals would react in time, or whether this interface could be grown. Other faces, endings or oxygen contents can give very different values."], "caution": "Some of these results are doubtful; see the notes after them.", "substrate": {"formula": "MgCN2", "space_group": "R-3m", "lattice_lengths_A": [3.243, 3.243, 14.116], "face": "(01-12)", "cells_in_the_ending": 1, "outer_planes_before_relaxing": "N, MgC at 0.5 Å, N at 0.9 Å, N at 2.6 Å", "on_the_relaxed_bare_face": "each element's outermost atom lies at a depth of 0.0 Å for N, 0.3 Å for C and 0.5 Å for Mg", "hse06_gap_eV": 5.03, "r2scan_rvv10_gap_without_spin_orbit_coupling_eV": 4.21, "spin_orbit_coupling_included": false, "bare_ionisation_energy_eV": 6.16, "bare_electron_affinity_eV": 1.13}, "film": {"formula": "RbAlF4", "space_group": "P4/mbm", "lattice_lengths_A": [5.074, 5.074, 6.233], "face": "(001)", "cells_in_the_ending": 1, "outer_planes_before_relaxing": "Rb, F₂ at 1.4 Å (the cut goes through a plane of Rb₂, and leaves it partly filled, with Rb)", "on_the_relaxed_bare_face": "each element's outermost atom lies at a depth of 0.0 Å for Rb, 0.9 Å for F and 2.6 Å for Al", "note": "The lattice lengths are the unstrained crystal's, and the bare levels the strained film's.", "hse06_gap_eV": 9.66, "r2scan_rvv10_gap_without_spin_orbit_coupling_eV": 8.23, "spin_orbit_coupling_included": true, "bare_ionisation_energy_eV": 7.12, "bare_electron_affinity_eV": -2.54}, "fit": "2 cells of RbAlF₄(001) on 3 of MgCN₂(01-12), with [100] along [01-1-1], in 49.3 Å² and 156 atoms; the film is strained by −0.2% and −4.1% in the plane and +1.6% along its normal", "values": {"valence_offset_eV": -0.79, "conduction_offset_eV": 3.85, "work_of_separation_J_per_m2": 0.17, "shortest_distance_across_A": 3.25, "interface_dipole_eV": 0.17, "alignment": "straddling (type I), with the lower conduction edge in MgCN₂ and the higher valence edge in MgCN₂"}, "standard_errors": {}, "definitions": {"valence_offset_eV": "The film's valence edge less the substrate's.", "conduction_offset_eV": "The film's conduction edge less the substrate's.", "work_of_separation_J_per_m2": "The energy to part the interface into two relaxed slabs, with the film still strained.", "shortest_distance_across_A": "The shortest distance between an atom of the substrate and one of the film.", "interface_dipole_eV": "How far joining raises the film's levels against the substrate's, from where a common vacuum level puts them."}, "search": ["the learned potential PET-MAD, with D3's dispersion, relaxed 32 placings, and has a work of separation of 0.25 J/m² for this one", "MgCN₂ ends, before relaxing and in one cell of its face, in N, MgC at 0.5 Å, N at 0.9 Å, N at 2.6 Å", "RbAlF₄ ends, before relaxing and in one cell of its face, in Rb, F₂ at 1.4 Å (the cut goes through a plane of Rb₂, and leaves it partly filled, with Rb)"], "other_endings": [], "bonding": "shortest distance across 3.25 Å (Rb–N, the film's atom first); contacts within 1.17 times their covalent radii and 0.7 Å of both atoms' shortest: Rb–N 2.0 per nm² at 3.25 Å, Rb–Mg 2.0 per nm² at 4.14 Å", "structure": {"cell_A": [[0.0, 5.064, 0.0], [-9.729, 0.0, 0.0], [0.0, 0.0, 51.2]], "symbols": "N Mg C N N Mg C N N Mg C N N Mg C N N Mg C N N Mg C N N Mg C N N Mg C N N Mg C N N Mg C N N Mg C N N Mg C N N Mg C N N Mg C N N Mg C N N Mg C N N Mg C N N Mg C N N Mg C N N Mg C N N Mg C N Rb F F Al Al F F F F F F Rb Rb F F Al Al F F F F F F Rb Rb F F Al Al F F F F F F Rb Rb F F Al Al F F F F F F Rb Rb F F Al Al F F F F F F Rb Rb F F Al Al F F F F F F Rb", "substrate_atoms": 84, "positions_from_the_learned_potential_A": [[-4.87, 2.48, 6.75], [-3.24, 3.78, 7.19], [-4.86, 1.31, 7.08], [-4.86, 0.13, 7.45], [-3.24, 3.56, 9.33], [-4.87, 4.95, 9.69], [-6.49, 2.41, 9.74], [-6.49, 1.26, 10.15], [-4.86, 4.58, 11.87], [-6.49, 0.91, 12.32], [-4.86, 3.44, 12.32], [-4.86, 2.3, 12.78], [-3.24, 0.56, 14.48], [-4.86, 1.95, 14.93], [-3.24, 4.48, 14.93], [-6.49, 3.34, 15.39], [-4.86, 1.59, 17.09], [-6.49, 2.99, 17.54], [-4.86, 0.46, 17.54], [-4.86, 4.38, 18.0], [-3.24, 2.64, 19.73], [-4.86, 4.03, 20.16], [-6.48, 1.5, 20.14], [-6.49, 0.35, 20.56], [-4.86, 3.77, 22.45], [-6.49, 0.12, 22.67], [-4.86, 2.58, 22.8], [-4.86, 1.42, 23.15], [-1.62, 2.48, 6.75], [-0.0, 3.78, 7.19], [-1.62, 1.31, 7.08], [-1.62, 0.13, 7.45], [-0.0, 3.56, 9.33], [-1.62, 4.95, 9.69], [-3.24, 2.41, 9.74], [-3.24, 1.26, 10.15], [-1.62, 4.58, 11.87], [-3.24, 0.91, 12.32], [-1.62, 3.44, 12.32], [-1.62, 2.3, 12.78], [-0.0, 0.56, 14.48], [-1.62, 1.95, 14.93], [-0.0, 4.48, 14.93], [-3.24, 3.34, 15.39], [-1.62, 1.59, 17.09], [-3.24, 2.99, 17.54], [-1.62, 0.46, 17.54], [-1.62, 4.38, 18.0], [-9.73, 2.64, 19.73], [-1.62, 4.03, 20.16], [-3.24, 1.5, 20.14], [-3.24, 0.35, 20.56], [-1.62, 3.76, 22.45], [-3.23, 0.12, 22.67], [-1.62, 2.58, 22.81], [-1.61, 1.42, 23.16], [-8.11, 2.48, 6.75], [-6.49, 3.78, 7.19], [-8.11, 1.31, 7.08], [-8.11, 0.13, 7.45], [-6.49, 3.56, 9.33], [-8.11, 4.95, 9.69], [-0.0, 2.41, 9.74], [-0.0, 1.26, 10.15], [-8.11, 4.58, 11.87], [0.0, 0.91, 12.32], [-8.11, 3.44, 12.32], [-8.11, 2.3, 12.78], [-6.49, 0.56, 14.48], [-8.11, 1.95, 14.93], [-6.49, 4.48, 14.93], [-9.73, 3.34, 15.39], [-8.11, 1.59, 17.09], [0.0, 2.99, 17.54], [-8.11, 0.46, 17.54], [-8.11, 4.38, 18.0], [-6.48, 2.64, 19.73], [-8.11, 4.03, 20.16], [-9.73, 1.49, 20.14], [-9.73, 0.35, 20.55], [-8.1, 3.76, 22.44], [-9.73, 0.11, 22.66], [-8.11, 2.58, 22.81], [-8.11, 1.42, 23.16], [-2.42, 4.77, 44.45], [-4.85, 4.77, 43.54], [-2.42, 2.24, 43.56], [-4.85, 4.77, 41.76], [-2.42, 2.24, 41.78], [-3.33, 3.81, 41.78], [-1.51, 0.67, 41.78], [-0.91, 3.22, 41.76], [-3.93, 1.26, 41.77], [-4.85, 4.78, 39.99], [-2.42, 2.24, 40.01], [-2.42, 4.77, 38.58], [-4.85, 2.24, 38.58], [-4.85, 4.78, 37.19], [-2.42, 2.24, 37.19], [-4.85, 4.77, 35.41], [-2.42, 2.24, 35.41], [-3.34, 3.8, 35.41], [-1.5, 0.68, 35.42], [-0.9, 3.21, 35.42], [-3.93, 1.27, 35.41], [-4.85, 4.77, 33.64], [-2.41, 2.24, 33.64], [-2.42, 4.77, 32.25], [-4.85, 2.24, 32.25], [-4.81, 4.71, 30.88], [-2.45, 2.31, 30.89], [-4.87, 4.77, 29.09], [-2.44, 2.23, 29.11], [-3.37, 3.78, 29.03], [-1.52, 0.67, 29.25], [-0.92, 3.2, 29.1], [-3.96, 1.27, 29.16], [-4.94, 4.85, 27.34], [-2.4, 2.13, 27.35], [-4.85, 2.32, 26.36], [-7.29, 4.77, 44.45], [-9.72, 4.77, 43.54], [-7.28, 2.24, 43.56], [-9.72, 4.77, 41.76], [-7.28, 2.24, 41.78], [-8.19, 3.81, 41.78], [-6.37, 0.67, 41.78], [-5.77, 3.22, 41.76], [-8.8, 1.26, 41.77], [-9.71, 4.78, 39.99], [-7.29, 2.24, 40.01], [-7.28, 4.77, 38.58], [-9.71, 2.24, 38.58], [-9.71, 4.78, 37.19], [-7.28, 2.24, 37.19], [-9.71, 4.77, 35.41], [-7.28, 2.24, 35.41], [-8.2, 3.8, 35.41], [-6.36, 0.68, 35.42], [-5.76, 3.21, 35.42], [-8.8, 1.27, 35.41], [-9.71, 4.77, 33.64], [-7.28, 2.24, 33.64], [-7.28, 4.77, 32.25], [-9.71, 2.24, 32.25], [-9.68, 4.71, 30.88], [-7.32, 2.31, 30.89], [-0.01, 4.77, 29.09], [-7.3, 2.23, 29.11], [-8.23, 3.78, 29.04], [-6.39, 0.67, 29.25], [-5.79, 3.2, 29.1], [-8.83, 1.27, 29.16], [-0.07, 4.83, 27.33], [-7.28, 2.14, 27.35], [-9.71, 2.28, 26.32]], "relaxed_positions_A": [[-4.87, 2.48, 6.75], [-3.24, 3.78, 7.19], [-4.86, 1.31, 7.08], [-4.86, 0.13, 7.45], [-3.24, 3.56, 9.33], [-4.87, 4.95, 9.69], [-6.49, 2.41, 9.74], [-6.49, 1.26, 10.15], [-4.86, 4.58, 11.87], [-6.49, 0.91, 12.32], [-4.86, 3.44, 12.32], [-4.86, 2.3, 12.78], [-3.24, 0.56, 14.48], [-4.86, 1.95, 14.93], [-3.24, 4.48, 14.93], [-6.49, 3.34, 15.39], [-4.86, 1.59, 17.09], [-6.49, 2.99, 17.54], [-4.86, 0.46, 17.54], [-4.86, 4.38, 18.0], [-3.24, 2.66, 19.74], [-4.86, 4.04, 20.19], [-6.49, 1.51, 20.15], [-6.49, 0.36, 20.57], [-4.86, 3.79, 22.45], [-6.49, 0.14, 22.7], [-4.86, 2.61, 22.81], [-4.86, 1.44, 23.15], [-1.62, 2.48, 6.75], [-0.0, 3.78, 7.19], [-1.62, 1.31, 7.08], [-1.62, 0.13, 7.45], [-0.0, 3.56, 9.33], [-1.62, 4.95, 9.69], [-3.24, 2.41, 9.74], [-3.24, 1.26, 10.15], [-1.62, 4.58, 11.87], [-3.24, 0.91, 12.32], [-1.62, 3.44, 12.32], [-1.62, 2.3, 12.78], [0.0, 0.56, 14.48], [-1.62, 1.95, 14.93], [0.0, 4.48, 14.93], [-3.24, 3.34, 15.39], [-1.62, 1.59, 17.09], [-3.24, 2.99, 17.54], [-1.62, 0.46, 17.54], [-1.62, 4.38, 18.0], [-9.73, 2.66, 19.73], [-1.62, 4.04, 20.19], [-3.24, 1.51, 20.15], [-3.24, 0.36, 20.57], [-1.62, 3.79, 22.45], [-3.24, 0.14, 22.7], [-1.62, 2.61, 22.82], [-1.61, 1.44, 23.16], [-8.11, 2.48, 6.75], [-6.49, 3.78, 7.19], [-8.11, 1.31, 7.08], [-8.11, 0.13, 7.45], [-6.49, 3.56, 9.33], [-8.11, 4.95, 9.69], [-0.0, 2.41, 9.74], [-0.0, 1.26, 10.15], [-8.11, 4.58, 11.87], [0.0, 0.91, 12.32], [-8.11, 3.44, 12.32], [-8.11, 2.3, 12.78], [-6.49, 0.56, 14.48], [-8.11, 1.95, 14.93], [-6.49, 4.48, 14.93], [-9.73, 3.34, 15.39], [-8.11, 1.59, 17.09], [0.0, 2.99, 17.54], [-8.11, 0.46, 17.54], [-8.11, 4.38, 18.0], [-6.48, 2.66, 19.74], [-8.11, 4.04, 20.19], [-9.73, 1.51, 20.15], [-9.73, 0.36, 20.56], [-8.11, 3.79, 22.45], [-9.73, 0.14, 22.69], [-8.11, 2.61, 22.82], [-8.12, 1.44, 23.16], [-2.43, 4.76, 44.3], [-4.86, 4.76, 43.4], [-2.43, 2.23, 43.42], [-4.86, 4.76, 41.62], [-2.43, 2.23, 41.64], [-3.34, 3.79, 41.64], [-1.52, 0.66, 41.63], [-0.91, 3.2, 41.62], [-3.94, 1.25, 41.63], [-4.86, 4.76, 39.85], [-2.43, 2.23, 39.86], [-2.42, 4.76, 38.44], [-4.86, 2.23, 38.44], [-4.86, 4.76, 37.04], [-2.43, 2.23, 37.04], [-4.86, 4.76, 35.27], [-2.42, 2.23, 35.27], [-3.34, 3.79, 35.27], [-1.5, 0.67, 35.27], [-0.91, 3.2, 35.27], [-3.94, 1.26, 35.27], [-4.86, 4.76, 33.5], [-2.42, 2.23, 33.5], [-2.42, 4.76, 32.11], [-4.86, 2.23, 32.11], [-4.81, 4.71, 30.71], [-2.46, 2.28, 30.72], [-4.88, 4.75, 28.94], [-2.43, 2.21, 28.95], [-3.37, 3.76, 28.84], [-1.52, 0.65, 29.06], [-0.92, 3.18, 28.93], [-3.96, 1.25, 28.95], [-4.96, 4.8, 27.16], [-2.39, 2.12, 27.18], [-4.82, 2.27, 26.29], [-7.29, 4.76, 44.3], [-9.73, 4.76, 43.4], [-7.29, 2.23, 43.42], [-9.72, 4.76, 41.62], [-7.29, 2.23, 41.64], [-8.2, 3.79, 41.64], [-6.38, 0.66, 41.63], [-5.78, 3.2, 41.62], [-8.8, 1.25, 41.63], [-9.72, 4.76, 39.85], [-7.29, 2.23, 39.86], [-7.29, 4.76, 38.44], [-9.72, 2.23, 38.44], [-9.72, 4.76, 37.04], [-7.29, 2.23, 37.04], [-9.72, 4.76, 35.27], [-7.29, 2.23, 35.27], [-8.21, 3.79, 35.27], [-6.37, 0.67, 35.27], [-5.77, 3.2, 35.27], [-8.81, 1.26, 35.27], [-9.72, 4.76, 33.5], [-7.29, 2.23, 33.5], [-7.29, 4.76, 32.11], [-9.72, 2.23, 32.11], [-9.67, 4.71, 30.7], [-7.34, 2.29, 30.72], [-0.01, 4.75, 28.92], [-7.31, 2.21, 28.95], [-8.23, 3.76, 28.84], [-6.39, 0.65, 29.08], [-5.79, 3.18, 28.94], [-8.83, 1.25, 28.94], [-0.09, 4.79, 27.15], [-7.26, 2.12, 27.18], [-9.69, 2.25, 26.24]], "largest_force_eV_per_A": 0.049}, "notes_on_the_results": {"warnings": ["RbAlF₄'s bare levels, and so the dipole, are those of its partly filled plane, and may be far from a real surface's. So may the line-up, where the crystals hardly bond."]}, "run_times": ["structure search with the learned potential PET-MAD and D3 (156 atoms): 518 s on 16 vCPUs (AMD EPYC).", "r²SCAN+rVV10 potentials and edges of a bulk crystal in our DFT code, 2 runs (4 to 12 atoms): 4 to 7 s each on 16 vCPUs (AMD EPYC).", "HSE06 band edges of a bulk crystal in our DFT code, 2 runs (4 to 12 atoms): 6 to 9 s each on 16 vCPUs (AMD EPYC).", "r²SCAN+rVV10 relaxation of a slab in our DFT code, 3 runs (72 to 156 atoms): 49 to 1,159 s each on 16 vCPUs (AMD EPYC, Intel Xeon).", "r²SCAN+rVV10 single point of a slab in our DFT code, 3 runs (72 to 156 atoms): 18 to 98 s each on 16 vCPUs (AMD EPYC, Intel Xeon)."]}